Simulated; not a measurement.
{"material": "Fddd Sc₂Se₃(001) on F-43m TaRuSb(110)", "family": "junctions of semiconductors and insulators", "design": {"substrate": "TaRuSb", "film": "Sc2Se3", "fit": 1}, "method": "One abrupt interface between two stoichiometric slabs in vacuum, at 0 K, with the film strained to the substrate. Indices are on the axes of each space group's standard setting. Each crystal was relaxed beforehand in r²SCAN+rVV10 in VASP. The learned potential PET-MAD ranked its faces and endings, and with D3 chose the arrangement, and but for magnetic metals and some other magnets set the film's thinning and inner displacements and each slab's far face, which DFT holds as they are. r²SCAN+rVV10 in our DFT code (PAW, 480 eV, dipole correction) relaxed up to 6 Å on each side of the interface, and the same atoms of each slab alone, for up to three pairs of endings. The values are those of the pair with the highest work of separation less the cost of its two cuts, which is the potential's less what the bare slabs gain in DFT. Band edges are those of the unstrained bulk crystals in HSE06, plus any spin–orbit shift from r²SCAN in VASP, lined up by the atoms' potentials in each slab's middle, and followed to the interface along any field there.", "check_against_measurements": {"summary": "The valence offsets were compared with published measurements on 103 pairs, whatever face was measured, and the conduction offsets on 40, many of them derived from measured gaps. They were 0.91 and 0.93 eV off (root mean square). Half of the valence offsets were within 0.38 eV, but 19 missed by over 1 eV, and the worst by 3.9 eV. Sorted afterwards, those with a face that is said to be made neutral by a partly filled plane, or with a warning of a field, did no better than predicting no change, and those with a gap of over 6 eV were about 1.2 eV off. The work and the dipole are unchecked. About a fifth of the library was added after this comparison: most of its magnets, ordered alloys and semimetals, every crystal of over 24 atoms, and those with Pr, Nd or a noble gas.", "properties": {"valence offset": {"bar": "missed, with a mean error in a change of 0.92 eV, against a bar of 0.35 and 1.76 for predicting no change", "least_change_taken_as_resolved": "0.95 eV"}, "conduction offset": {"bar": "missed, with a mean error in a change of 0.70 eV, against a bar of 0.35 and 1.42 for predicting no change", "least_change_taken_as_resolved": "0.95 eV"}}}, "known_limit": "Our DFT code often warns that a k-mesh, which is shifted off Γ, lacks the crystal's symmetry. For 107 bulk crystals with that warning, the HSE06 gaps were within 0.1 eV of VASP's. Its effect on the slabs is untested.", "warnings": ["Nothing tests how far the two crystals would react in time, or whether this interface could be grown. Other faces, endings or oxygen contents can give very different values."], "caution": "Some of these results are doubtful; see the notes after them.", "substrate": {"formula": "TaRuSb", "space_group": "F-43m", "lattice_lengths_A": [6.141, 6.141, 6.141], "face": "(110)", "cells_in_the_ending": 1, "outer_planes_before_relaxing": "TaRuSb, TaRuSb at 2.2 Å", "on_the_relaxed_bare_face": "each element's outermost atom lies at a depth of 0.0 Å for Sb, 0.4 Å for Ru and 0.4 Å for Ta", "hse06_gap_eV": 1.25, "r2scan_rvv10_gap_without_spin_orbit_coupling_eV": 0.86, "spin_orbit_coupling_included": true, "bare_ionisation_energy_eV": 4.77, "bare_electron_affinity_eV": 3.52}, "film": {"formula": "Sc2Se3", "space_group": "Fddd", "lattice_lengths_A": [7.689, 10.84, 23.003], "face": "(001)", "cells_in_the_ending": 1, "outer_planes_before_relaxing": "ScSe₂, Sc₂Se₂ at 1.9 Å", "on_the_relaxed_bare_face": "each element's outermost atom lies at a depth of 0.0 Å for Se and 0.4 Å for Sc", "note": "The lattice lengths are the unstrained crystal's, and the bare levels the strained film's.", "hse06_gap_eV": 1.25, "r2scan_rvv10_gap_without_spin_orbit_coupling_eV": 0.9, "spin_orbit_coupling_included": true, "bare_ionisation_energy_eV": 5.38, "bare_electron_affinity_eV": 4.13}, "fit": "2 cells of Sc₂Se₃(001) on 3 of TaRuSb(110), with [100] along [1-1-2], in 80.0 Å² and 179 atoms; the film is strained by −1.9% and −2.2% in the plane and +1.1% along its normal", "values": {"valence_offset_eV": -0.44, "conduction_offset_eV": -0.44, "work_of_separation_J_per_m2": 1.11, "shortest_distance_across_A": 2.58, "interface_dipole_eV": 0.17, "alignment": "staggered (type II), with the lower conduction edge in Sc₂Se₃ and the higher valence edge in TaRuSb"}, "standard_errors": {}, "definitions": {"valence_offset_eV": "The film's valence edge less the substrate's.", "conduction_offset_eV": "The film's conduction edge less the substrate's.", "work_of_separation_J_per_m2": "The energy to part the interface into two relaxed slabs, with the film still strained.", "shortest_distance_across_A": "The shortest distance between an atom of the substrate and one of the film.", "interface_dipole_eV": "How far joining raises the film's levels against the substrate's, from where a common vacuum level puts them."}, "search": ["the learned potential PET-MAD, with D3's dispersion, relaxed 32 placings, and has a work of separation of 1.32 J/m² for this one", "TaRuSb ends, before relaxing and in one cell of its face, in TaRuSb, TaRuSb at 2.2 Å", "Sc₂Se₃ ends, before relaxing and in one cell of its face, in ScSe₂, Sc₂Se₂ at 1.9 Å"], "other_endings": [], "bonding": "shortest distance across 2.58 Å (Se–Ru, the film's atom first); contacts within 1.17 times their covalent radii and 0.7 Å of both atoms' shortest: Se–Ru 2.5 per nm² at 2.58–2.60 Å, Sc–Sb 2.5 per nm² at 2.75–2.85 Å, Se–Ta 5.0 per nm² at 2.76–2.94 Å, Sc–Ru 2.5 per nm² at 2.81–3.11 Å", "structure": {"cell_A": [[4.342, 6.141, 0.0], [-8.684, 6.141, 0.0], [0.0, 0.0, 60.48]], "symbols": "Ta Ru Sb Ta Ru Sb Ta Ru Sb Ta Ru Sb Ta Ru Sb Ta Ru Sb Ta Ru Sb Ta Ru Sb Ta Ru Sb Ta Ru Sb Ta Ru Sb Ta Ru Sb Ta Ru Sb Ta Ru Sb Ta Ru Sb Ta Ru Sb Ta Ru Sb Ta Ru Sb Ta Ru Sb Ta Ru Sb Ta Ru Sb Ta Ru Sb Ta Ru Sb Ta Ru Sb Ta Ru Sb Ta Ru Sb Ta Ru Sb Ta Ru Sb Ta Ru Sb Ta Ru Sb Ta Ru Sb Ta Ru Sb Ta Ru Sb Sc Se Se Sc Se Se Sc Se Se Sc Sc Se Se Sc Se Se Sc Se Se Sc Sc Se Se Sc Se Se Sc Se Se Sc Sc Se Se Sc Se Se Sc Se Se Sc Sc Se Se Sc Se Se Sc Se Se Sc Sc Se Se Sc Se Se Sc Se Se Sc Sc Se Se Sc Se Se Sc Se Se Sc Sc Se Se Sc Se Se Sc Se Se Sc", "substrate_atoms": 99, "positions_from_the_learned_potential_A": [[-4.34, 6.14, 7.83], [-6.51, 4.65, 7.82], [-4.34, 9.11, 7.51], [-2.17, 9.23, 9.8], [-4.34, 7.64, 9.87], [-2.17, 6.16, 9.92], [-4.34, 6.13, 12.05], [-6.51, 4.61, 12.04], [-4.34, 9.21, 12.01], [-2.17, 9.21, 14.19], [-4.34, 7.68, 14.19], [-2.17, 6.14, 14.19], [-4.34, 6.14, 16.36], [-6.51, 4.61, 16.36], [-4.34, 9.21, 16.36], [-2.17, 9.21, 18.54], [-4.34, 7.68, 18.54], [-2.17, 6.14, 18.54], [-4.34, 6.14, 20.71], [-2.17, 10.75, 20.71], [-4.34, 9.21, 20.71], [-2.17, 9.21, 22.88], [-4.34, 7.68, 22.88], [-2.17, 6.14, 22.88], [-4.35, 6.16, 25.05], [-6.51, 4.62, 25.06], [-4.33, 9.22, 25.04], [-2.16, 9.28, 27.22], [-4.32, 7.71, 27.22], [-2.2, 6.18, 27.16], [-4.19, 6.2, 29.56], [-6.48, 4.8, 29.4], [-4.3, 9.38, 29.22], [-4.34, 12.28, 7.83], [2.18, 4.65, 7.82], [0.0, 2.97, 7.51], [2.17, 3.09, 9.8], [-0.0, 1.5, 9.87], [-6.51, 6.16, 9.92], [-4.34, 12.27, 12.05], [2.17, 4.61, 12.04], [0.0, 3.07, 12.01], [2.17, 3.07, 14.19], [0.0, 1.54, 14.19], [-6.51, 6.14, 14.19], [-8.68, 6.14, 16.36], [2.17, 4.61, 16.36], [0.0, 3.07, 16.36], [2.17, 3.07, 18.54], [0.0, 1.54, 18.54], [-6.51, 6.14, 18.54], [0.0, 0.0, 20.71], [2.17, 4.61, 20.71], [0.0, 3.07, 20.71], [-6.51, 9.21, 22.88], [0.0, 1.54, 22.88], [-6.51, 6.14, 22.88], [-8.67, 6.14, 25.05], [2.17, 4.59, 25.04], [-0.01, 3.07, 25.04], [2.18, 3.1, 27.18], [-0.0, 1.5, 27.18], [-6.47, 6.19, 27.25], [-0.05, 0.12, 29.43], [2.16, 4.71, 29.36], [-0.04, 3.16, 29.19], [0.0, 6.14, 7.83], [-2.17, 4.65, 7.82], [0.0, 9.11, 7.51], [-2.17, 3.09, 9.8], [-0.0, 7.64, 9.87], [2.17, 6.16, 9.92], [0.0, 6.13, 12.05], [-2.17, 4.61, 12.04], [0.0, 9.21, 12.01], [-2.17, 3.07, 14.19], [0.0, 7.68, 14.19], [2.17, 6.14, 14.19], [0.0, 6.14, 16.36], [-2.17, 4.61, 16.36], [-4.34, 3.07, 16.36], [-2.17, 3.07, 18.54], [0.0, 7.68, 18.54], [2.17, 6.14, 18.54], [0.0, 6.14, 20.71], [-2.17, 4.61, 20.71], [0.0, 9.21, 20.71], [-2.17, 3.07, 22.88], [0.0, 7.68, 22.88], [2.17, 6.14, 22.88], [-0.0, 6.12, 25.02], [-2.18, 4.6, 25.02], [-0.02, 9.21, 25.03], [-2.21, 3.07, 27.16], [-0.01, 7.62, 27.15], [2.17, 6.15, 27.18], [-0.06, 6.11, 29.33], [-2.24, 4.64, 29.24], [-0.06, 9.09, 29.31], [2.32, 6.32, 52.59], [0.25, 7.78, 52.97], [-4.3, 10.99, 52.97], [-0.94, 6.31, 51.07], [1.2, 4.72, 50.92], [-0.9, 1.77, 50.92], [-3.11, 3.24, 51.07], [-4.19, 10.93, 49.1], [0.15, 7.84, 49.09], [2.32, 6.31, 49.01], [-7.45, 6.31, 47.14], [-0.95, 1.7, 47.12], [1.24, 4.79, 47.12], [0.15, 3.24, 45.22], [0.15, 7.85, 45.2], [-4.19, 10.92, 45.2], [2.32, 6.31, 45.19], [1.23, 4.76, 43.29], [-0.93, 1.73, 43.29], [-7.45, 6.31, 43.27], [-2.02, 9.38, 41.32], [-4.19, 10.93, 41.3], [0.15, 7.83, 41.3], [-5.28, 9.38, 39.4], [-0.93, 1.71, 39.39], [1.24, 4.78, 39.38], [-7.45, 6.31, 39.37], [0.16, 7.86, 37.47], [-4.21, 10.91, 37.47], [-2.02, 9.38, 37.45], [-5.28, 9.38, 35.57], [1.22, 4.79, 35.5], [-0.91, 1.72, 35.51], [2.34, 6.35, 33.69], [-4.17, 10.91, 33.6], [0.22, 7.9, 33.49], [0.15, 3.24, 33.59], [-0.8, 1.52, 31.68], [1.2, 5.0, 31.68], [-5.34, 9.43, 31.83], [-4.2, 6.32, 52.59], [-6.26, 7.78, 52.97], [-2.13, 4.85, 52.97], [-7.45, 6.31, 51.07], [-5.31, 4.72, 50.92], [-3.07, 7.91, 50.92], [-5.28, 9.38, 51.07], [-2.02, 4.79, 49.1], [-6.37, 7.84, 49.09], [-4.2, 6.31, 49.01], [-0.94, 6.31, 47.14], [-3.12, 7.84, 47.12], [-5.27, 4.79, 47.12], [-2.02, 9.38, 45.22], [-6.36, 7.85, 45.2], [-2.02, 4.78, 45.2], [-4.19, 6.31, 45.19], [-5.29, 4.76, 43.29], [-3.11, 7.87, 43.29], [-0.94, 6.31, 43.27], [0.15, 3.24, 41.32], [-2.02, 4.79, 41.3], [-6.37, 7.83, 41.3], [-3.11, 3.24, 39.4], [-3.1, 7.85, 39.39], [-5.28, 4.78, 39.38], [-0.94, 6.31, 39.37], [-6.35, 7.86, 37.47], [-2.04, 4.77, 37.47], [0.15, 3.24, 37.45], [-3.12, 3.25, 35.53], [-5.32, 4.73, 35.47], [-3.1, 7.82, 35.5], [-4.24, 6.3, 33.62], [-1.98, 4.83, 33.62], [-6.4, 7.85, 33.63], [-2.03, 9.29, 33.55], [-3.17, 7.66, 31.66], [-5.44, 4.89, 31.72], [-2.89, 3.36, 31.67]], "relaxed_positions_A": [[-4.34, 6.14, 7.83], [-6.51, 4.65, 7.82], [-4.34, 9.11, 7.51], [-2.17, 9.23, 9.8], [-4.34, 7.64, 9.87], [-2.17, 6.16, 9.92], [-4.34, 6.13, 12.05], [-6.51, 4.61, 12.04], [-4.34, 9.21, 12.01], [-2.17, 9.21, 14.19], [-4.34, 7.68, 14.19], [-2.17, 6.14, 14.19], [-4.34, 6.14, 16.36], [-6.51, 4.61, 16.36], [-4.34, 9.21, 16.36], [-2.17, 9.21, 18.54], [-4.34, 7.68, 18.54], [-2.17, 6.14, 18.54], [-4.34, 6.14, 20.71], [-2.17, 10.75, 20.71], [-4.34, 9.21, 20.71], [-2.17, 9.21, 22.88], [-4.34, 7.68, 22.88], [-2.17, 6.14, 22.88], [-4.35, 6.16, 25.06], [-6.51, 4.63, 25.07], [-4.33, 9.22, 25.03], [-2.17, 9.28, 27.26], [-4.33, 7.72, 27.2], [-2.22, 6.18, 27.17], [-4.22, 6.23, 29.62], [-6.54, 4.79, 29.42], [-4.33, 9.3, 29.26], [-4.34, 12.28, 7.83], [2.18, 4.65, 7.82], [0.0, 2.97, 7.51], [2.17, 3.09, 9.8], [-0.0, 1.5, 9.87], [-6.51, 6.16, 9.92], [-4.34, 12.27, 12.05], [2.17, 4.61, 12.04], [0.0, 3.07, 12.01], [2.17, 3.07, 14.19], [0.0, 1.54, 14.19], [-6.51, 6.14, 14.19], [-8.68, 6.14, 16.36], [2.17, 4.61, 16.36], [0.0, 3.07, 16.36], [2.17, 3.07, 18.54], [0.0, 1.54, 18.54], [-6.51, 6.14, 18.54], [0.0, 0.0, 20.71], [2.17, 4.61, 20.71], [0.0, 3.07, 20.71], [-6.51, 9.21, 22.88], [0.0, 1.54, 22.88], [-6.51, 6.14, 22.88], [-8.68, 6.15, 25.06], [2.18, 4.6, 25.04], [-0.01, 3.06, 25.05], [2.18, 3.09, 27.21], [-0.0, 1.51, 27.23], [-6.47, 6.18, 27.27], [-0.01, 0.06, 29.45], [2.14, 4.67, 29.35], [-0.07, 3.2, 29.21], [0.0, 6.14, 7.83], [-2.17, 4.65, 7.82], [0.0, 9.11, 7.51], [-2.17, 3.09, 9.8], [-0.0, 7.64, 9.87], [2.17, 6.16, 9.92], [0.0, 6.13, 12.05], [-2.17, 4.61, 12.04], [0.0, 9.21, 12.01], [-2.17, 3.07, 14.19], [0.0, 7.68, 14.19], [2.17, 6.14, 14.19], [0.0, 6.14, 16.36], [-2.17, 4.61, 16.36], [-4.34, 3.07, 16.36], [-2.17, 3.07, 18.54], [0.0, 7.68, 18.54], [2.17, 6.14, 18.54], [0.0, 6.14, 20.71], [-2.17, 4.61, 20.71], [0.0, 9.21, 20.71], [-2.17, 3.07, 22.88], [0.0, 7.68, 22.88], [2.17, 6.14, 22.88], [-0.01, 6.12, 25.03], [-2.18, 4.59, 25.04], [-0.02, 9.21, 25.04], [-2.23, 3.06, 27.19], [-0.02, 7.62, 27.18], [2.17, 6.14, 27.2], [-0.06, 6.13, 29.36], [-2.23, 4.67, 29.26], [-0.08, 9.1, 29.33], [2.35, 6.32, 52.65], [0.29, 7.78, 53.03], [-4.27, 10.99, 53.03], [-0.9, 6.31, 51.13], [1.23, 4.72, 50.98], [-0.87, 1.77, 50.98], [-3.08, 3.24, 51.13], [-4.16, 10.93, 49.16], [0.18, 7.84, 49.16], [2.35, 6.31, 49.07], [-7.42, 6.31, 47.2], [-0.92, 1.7, 47.18], [1.28, 4.79, 47.18], [0.18, 3.24, 45.28], [0.18, 7.85, 45.26], [-4.16, 10.92, 45.27], [2.35, 6.31, 45.25], [1.26, 4.76, 43.35], [-0.9, 1.73, 43.35], [-7.42, 6.31, 43.33], [-1.99, 9.38, 41.38], [-4.16, 10.94, 41.36], [0.18, 7.83, 41.36], [-5.24, 9.38, 39.46], [-0.9, 1.71, 39.45], [1.27, 4.78, 39.45], [-7.42, 6.31, 39.43], [0.19, 7.86, 37.53], [-4.17, 10.91, 37.53], [-1.99, 9.38, 37.51], [-5.24, 9.38, 35.6], [1.25, 4.79, 35.56], [-0.87, 1.73, 35.55], [2.38, 6.34, 33.73], [-4.13, 10.93, 33.68], [0.26, 7.92, 33.54], [0.21, 3.28, 33.64], [-0.78, 1.53, 31.67], [1.23, 4.99, 31.74], [-5.28, 9.45, 31.84], [-4.16, 6.32, 52.65], [-6.23, 7.78, 53.03], [-2.1, 4.85, 53.03], [-7.42, 6.31, 51.13], [-5.28, 4.72, 50.98], [-3.04, 7.91, 50.98], [-5.25, 9.38, 51.13], [-1.99, 4.79, 49.16], [-6.33, 7.84, 49.16], [-4.16, 6.31, 49.07], [-0.9, 6.31, 47.2], [-3.09, 7.84, 47.18], [-5.23, 4.79, 47.18], [-1.99, 9.38, 45.28], [-6.33, 7.85, 45.26], [-1.99, 4.78, 45.27], [-4.16, 6.31, 45.25], [-5.25, 4.76, 43.35], [-3.07, 7.87, 43.35], [-0.9, 6.31, 43.33], [0.18, 3.24, 41.38], [-1.99, 4.79, 41.36], [-6.33, 7.83, 41.36], [-3.07, 3.24, 39.46], [-3.07, 7.85, 39.45], [-5.24, 4.78, 39.45], [-0.9, 6.31, 39.43], [-6.32, 7.86, 37.53], [-2.0, 4.77, 37.53], [0.18, 3.24, 37.51], [-3.09, 3.25, 35.56], [-5.29, 4.72, 35.53], [-3.08, 7.84, 35.55], [-4.2, 6.31, 33.67], [-1.95, 4.82, 33.69], [-6.36, 7.86, 33.65], [-2.01, 9.3, 33.57], [-3.06, 7.62, 31.74], [-5.39, 4.91, 31.75], [-2.87, 3.4, 31.68]], "largest_force_eV_per_A": 0.043}, "notes_on_the_results": {"warnings": ["Alone, the slab of TaRuSb has states deep in its gap, as a face that isn't fully reconstructed does. Its bare levels, the dipole and the work may therefore be far from a real surface's, and so may the line-up where the crystals hardly bond."]}, "run_times": ["structure search with the learned potential PET-MAD and D3 (179 atoms): 235 s on 16 vCPUs (AMD EPYC).", "r²SCAN+rVV10 potentials and edges of a bulk crystal in our DFT code, 2 runs (3 to 20 atoms): 5 to 9 s each on 16 vCPUs (AMD EPYC).", "HSE06 band edges of a bulk crystal in our DFT code (3 atoms): 8 s on 16 vCPUs (AMD EPYC).", "HSE06 band edges of a bulk crystal in our DFT code (20 atoms): 35 s on 60 vCPUs (AMD EPYC).", "r²SCAN+rVV10 relaxation of a slab in our DFT code, 3 runs (80 to 179 atoms): 75 to 683 s each on 16 vCPUs (AMD EPYC).", "r²SCAN+rVV10 single point of a slab in our DFT code, 3 runs (80 to 179 atoms): 77 to 414 s each on 16 vCPUs (AMD EPYC, Intel Xeon)."]}